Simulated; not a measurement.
{"reaction": "IrF6 + SiH3 → IrF5 + SiH3F", "what": "Abstraction in the gas: SiH3 takes F from Ir.", "about": "One reaction of two uncharged molecules in the gas. The first is a precursor for atomic layer or chemical vapour deposition, a fragment of one or the product of its earlier exchanges, and the other a co-reactant, etchant, by-product or radical that it may meet. Such reactions run where doses overlap, and are only analogues of those on a surface. The reaction was listed by rule, so the same pair may react faster in another way, and its molecules may never have been made. Each is taken as a monomer, though some, such as BH3 and many of Al's, dimerise. Formulas show which atoms are joined, and no multiple bonds.", "method": {"program": "PySCF 2.15.1, in Gaussian basis sets with density fitting. Elements beyond Kr have scalar-relativistic core potentials, and lighter ones no relativity.", "search": "The learned potential OrbMol-v2 searched each molecule's shapes, conformers and spins. It sought the path from random guesses with the bonds half made, and by drawing the free molecules together, and followed each saddle down on both sides. Isomers of one complex are taken to interconvert freely.", "structures": "The lowest few forms of each molecule and the lowest path's saddles were relaxed in ωB97X-D3(BJ), in def2-TZVP with def2-SVP on C and H. So were that path's intermediates, and the reactants' complex and the deepest one where the potential binds them by over 34 kJ/mol, in one whole spin. That functional also gave the harmonic vibrations (by finite differences), the dipoles, the Mayer bond orders and the Hirshfeld charges, whose free atoms are spherical, spin-restricted Hartree–Fock ones.", "energies": "Single points on those structures in def2-TZVPD, with no counterpoise correction. ωB97M-V is the main method, and each molecule has the spin that is lowest in it. Open shells are unrestricted, and so is a singlet saddle, pair's complex or molecule with a partly filled d shell, where ωB97X-D3(BJ) finds that lower. Those states were tested for stability only in that functional, from which the others start. The d⁰ molecules of Cr, Ru and Os were tested too, unless a doubt says otherwise, but are taken as open shells only where all four functionals prefer that by 8 kJ/mol or more, since exact exchange favours it. Other singlet molecules are restricted and untested. r²SCAN has no exact exchange, and usually puts barriers too low. Spin–orbit coupling is left out, but for the levels of free O, OH and halogen atoms, which are from separate first-order PBE0 runs in our DFT code.", "CCSD(T)": "On restricted Hartree–Fock orbitals with a frozen core, in def2-TZVPP, plus MP2's change on going to def2-QZVPP. It isn't extrapolated to a complete basis. Transition metals' outer s and p shells, and the d shells of Ga to Br and In to I, are correlated in these valence bases with no counterpoise correction, which overbinds their saddles and complexes (by up to 26 kJ/mol, or 39%, in a few tests in MP2).", "thermal_terms": "Ideal gases at 1 bar, of rigid rotors with unscaled harmonic vibrations, each in one conformer. The entropy of modes under about 100 cm⁻¹ is damped by Grimme's formula. All the methods share these terms.", "rates": "Transition-state theory from the free reactants over each saddle, with Eckart's tunnelling. That is in series with their meeting, as hard spheres 5 Å across, and with the products' parting, by detailed balance with such a meeting (or for a single product, with its falling apart at kT/h). They're forward rates, in the limit of high pressure, with any complex in a steady state. An error of 10 kJ/mol changes one eightfold at 300 °C. The shared entropies' error can be tenfold too, and isn't in the spread."}, "known_errors": ["Against measurements on small molecules, ωB97M-V missed three of our five marks. Its reaction enthalpies are off by 7 kJ/mol on average (8%) in 27 cases with no transition metal, which passed, and by 20 (24%) in 14 with one, which missed. Its 16 rates of abstraction are off threefold on average, which passed. Its 12 other rates are off twentyfold, and their changes between like cases by 106%, which missed. The worst are its only two of transition metals: Ti(NMe2)4 with NH3 is ten million times too slow, for no known reason, and Fe(CO)4 with H2, which changes spin, 20,000 times too fast. Its 20 activation energies are off by 7 kJ/mol (42%), which missed. In that order CCSD(T), which lacks that Ti case, is off by 6%, 16%, elevenfold, eightfold and 21%. Four more cases have no calculated rate. Nearly all the rates are of silanes and germanes, and none is of Mo, W, Ru, Rh or Ir, nor of an exchange between centres, a silylation, an addition to an oxo or a transfer of O.", "In 47 random cases with a rate, most of them small, a separate search from other random starts gave one over ten times higher in 1 (2%), by 300,000 times, and over ten times lower in 2.", "DFT refines only the potential's lowest saddle for a stage, unless that fails. "], "molecules": {"IrF6": {"spin": "quartet", "reacting_bonds": ["Ir–F 1.83 Å, order 0.96"], "charges_e": ["Ir +0.87"], "dipole_D": 0.0, "symmetry_number": 24}, "SiH3": {"spin": "doublet", "dipole_D": 0.01, "symmetry_number": 3}, "IrF5": {"spin": "triplet", "other_spins_over_it_kJ_mol": {"singlet, as one determinant that mixes spins (⟨S²⟩ is 1.00 in ωB97M-V), so the pure spin's gap can be twice this": {"ωB97M-V": 28.3, "PW6B95-D3(BJ)": 25.5, "PBE0-D3(BJ)": 26.7, "r²SCAN-D4": 27.1}, "quintet": {"ωB97M-V": 29.1, "PW6B95-D3(BJ)": 26.9, "PBE0-D3(BJ)": 15.9, "r²SCAN-D4": -8.6}}, "charges_e": ["Ir +0.84"], "dipole_D": 1.39, "symmetry_number": 2}, "SiH3F": {"spin": "singlet", "reacting_bonds": ["Si–F 1.61 Å, order 1.06"], "charges_e": ["Si +0.43"], "dipole_D": 1.32, "symmetry_number": 3}}, "reaction_enthalpy_at_298_K_kJ_mol": {"ωB97M-V": -327.4, "PW6B95-D3(BJ)": -303.5, "PBE0-D3(BJ)": -276.1, "r²SCAN-D4": -222.4, "CCSD(T)": -313.6, "range": "105.0 kJ/mol, 36% of their mean size", "signs": "agree"}, "of_which_zero_point_kJ_mol": 6.1, "reaction_entropy_at_298_K_J_mol_K": 35.8, "ωB97M-V_reaction_free_energy_at_1_bar_kJ_mol": {"100 °C": -340.4, "200 °C": -343.4, "300 °C": -346.3, "400 °C": -348.9}, "paths": [{"whole_spin": "triplet", "tries": 72, "path": "The lowest found. A lower one may exist.", "stages": [{"no_saddle_in_DFT": "On the potential the free reactants can fall together into the products' complex with no barrier. ωB97X-D3(BJ) single points at 15 places on that approach, from -286 to -434 kJ/mol over those molecules in their lowest spins, rise by 4 kJ/mol, so there may be a barrier of up to about that, but a search from their top found no saddle of this reaction."}], "lowest_complexes_found": [{"what": "the products' complex", "enthalpy_over_the_free_reactants_at_298_K_kJ_mol": {"ωB97M-V": -434.2, "PW6B95-D3(BJ)": -404.3, "PBE0-D3(BJ)": -374.3, "r²SCAN-D4": -327.6, "range": "106.6 kJ/mol, 28% of their mean size", "signs": "agree"}, "entropy_at_298_K_J_mol_K": -127.0, "parting": ["Ir–F 2.10 Å, order 0.29"], "forming": ["Si–F 1.70 Å, order 0.76"], "charge_on_the_first_reactants_atoms_e": -0.3, "spin_on_them": 2.0}]}], "rates": {"no_saddle": "The methods enter only by the reaction's free energy, so their agreement says nothing of the rate's error.", "°C": [100, 200, 300, 400], "log10_rate_constant_cm3_per_molecule_and_s": {"hard spheres": [-9.4, -9.3, -9.3, -9.3]}, "ωB97M-V_log10_chance_per_collision": [0.0, 0.0, 0.0, 0.0], "ωB97M-V_limited_at_300_°C_by": "the reactants' meeting, so this is only a ceiling, and the need to line up can make the real rate far lower"}, "doubts": ["An open 5d shell has strong spin–orbit coupling, which is left out, and can move these energies by tens of kJ/mol.", "Some of these results are doubtful; see the notes after them."], "notes_on_the_results": {"doubts": ["IrF5 is lower as a quintet in r²SCAN-D4 (9 kJ/mol), but every method's values are for the triplet.", "A stage of the triplet path has no saddle in DFT, and its rate takes that stage to be no bottleneck."]}, "run_times": ["search over shapes, conformers and spins, with the learned potential OrbMol-v2, 4 runs (4 to 7 atoms): 12 to 40 s each on 4 vCPUs (AMD EPYC, Intel Xeon).", "ωB97X-D3(BJ) relaxations and vibrations, and single points in four functionals, in PySCF, 2 runs (6 to 7 atoms): 3,245 to 4,866 s each on 16 vCPUs (AMD EPYC).", "ωB97X-D3(BJ) relaxations and vibrations, and single points in four functionals, in PySCF, 2 runs (4 to 5 atoms): 22 to 30 s each on 4 vCPUs (AMD EPYC).", "search for a reaction's path, with the learned potential OrbMol-v2 (11 atoms): 245 s on 16 vCPUs (AMD EPYC).", "ωB97X-D3(BJ) single points along a path, and a saddle search from its top, in PySCF (11 atoms): 7,772 s on 8 vCPUs (Intel Xeon).", "ωB97X-D3(BJ) relaxation of a complex, its vibrations, and single points in four functionals, in PySCF (11 atoms): 2,249 s on 8 vCPUs (Intel Xeon).", "CCSD(T) in a triple-zeta basis, and MP2 in that and a quadruple-zeta one, in PySCF, 2 runs (6 to 7 atoms): 2,091 to 3,029 s each on 16 vCPUs (AMD EPYC).", "CCSD(T) in a triple-zeta basis, and MP2 in that and a quadruple-zeta one, in PySCF, 2 runs (4 to 5 atoms): 16 to 18 s each on 4 vCPUs (AMD EPYC)."]}